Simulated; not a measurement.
{"formula": "Zr6RuCl15", "space_group": "Im-3m", "property": "magnetic ordering temperature, exchange couplings and magnons", "method": {"name": "r²SCAN linear response, with a classical Monte Carlo", "program": "The DFT code and UppASD 6.0.2", "known_error": "Our tests had too few crystals with such spins to give its error, but a weak ferromagnet's temperature can be over ten times too high."}, "notes": ["These values belong to the calculated collinear order, which may well not be the real one, and another order would have others.", "The spins are turned slightly, with all the electrons free to relax, and the energy is mapped on E = −Σ J e·e over pairs of unit vectors, so a positive J favours parallel spins.", "The response is on a k-mesh of 216 points, with 232 empty bands and a smearing of 0.1 eV.", "The model leaves out anisotropy, which can hold a collinear order against a small gain.", "The Curie–Weiss temperature is much rougher than an ordering temperature, and can have the wrong sign where couplings compete.", "A coupling's neighbours are the number of such pairs that an atom of its first site has, on average.", "The remaining notes are on the crystal's structure and ground state.", "Without a U, r²SCAN+rVV10 can turn an insulating oxide or halide with moments into a metal.", "r²SCAN+rVV10 can give a metal moments that are too large, or that the real one lacks, and can choose the wrong order."], "caution": "Some of these results are doubtful; see the notes after them.", "structure": {"cell": {"a": 10.279}, "sites": [["Zr", "12e", 0.2461, 0, 0], ["Ru", "2a", 0, 0, 0], ["Cl", "6b", 0, 0.5, 0.5], ["Cl", "24h", 0, 0.2491, 0.2491]], "relaxed_in": "r²SCAN+rVV10", "starting_structure": "a guess, made by putting other elements into another crystal's structure, and relaxing or resizing it with learned potentials"}, "values": {"curie_temperature_K": null, "mean_field_temperature_K": 31, "curie_weiss_temperature_K": 29, "model_keeps_the_order": false, "magnon_bandwidth_meV": null, "mean_spins_with_what_they_induce_μB": {"Zr": 0.16, "Ru": 0.04}, "chief_couplings": [{"pair": "Zr–Ru", "distance_Å": 2.53, "neighbours": 1, "spins": "opposed", "J_meV": -0.42}, {"pair": "Zr–Zr", "distance_Å": 3.58, "neighbours": 4, "spins": "parallel", "J_meV": 0.94}, {"pair": "Zr–Zr", "distance_Å": 5.06, "neighbours": 1, "spins": "parallel", "J_meV": 2.9}, {"pair": "Zr–Zr", "distance_Å": 10.28, "neighbours": 4, "spins": "parallel", "J_meV": 0.14}, {"pair": "Zr–Zr", "distance_Å": 10.28, "neighbours": 2, "spins": "parallel", "J_meV": -0.02}, {"pair": "Zr–Zr", "distance_Å": 10.88, "neighbours": 8, "spins": "parallel", "J_meV": 0.14}]}, "ground_state": {"method": "r²SCAN+rVV10", "program": "dft", "energy_above_hull_meV_per_atom": 0, "magnetic_order": "ferromagnetic", "kind_of_order_is_decided_in_this_method": false}, "notes_on_the_results": {"notes": ["No d or f shell in it has a moment of over 0.25 μB, so the model takes the atoms with the largest moments for its spins. Such moments needn't act as rigid spins, so its temperatures may be far off.", "An oxide or a halide without a gap is often a false metal, whose couplings can be far from the real crystal's.", "In this calculation it is a metal.", "All of one atom's couplings add up to: Zr +8.08, Ru +2.16 meV. In such a sum each counts as positive where it favours this order. The model fades them out between 7 and 14 Å, and each sum is of the faded ones, though the chief couplings are given whole. In the model, parallel spins lie 0.61 meV per spin above this order, with the structure held.", "Cooled in UppASD, the model ends in another collinear order, 0.03 meV per spin below this order. That gain is 0.9% of the cooled state's energy. In that state the Zr–Zr pairs at 6.33 Å that are parallel in this order have a mean cosine of −0.98, and the Zr–Zr pairs at 9.59 Å that are parallel in this order have a mean cosine of −0.98.", "In a classical Monte Carlo (UppASD) the cooled state orders at 13 K, against 31 K in mean field. Since that state isn't the collinear order that was calculated, only the mean-field figure, which is nearly the same for both, is given as a value. Moments this small change their size as they turn, which the model leaves out, so the temperatures may be wrong by a factor of two or more. In a ferrimagnet the Curie–Weiss temperature describes only the susceptibility far above the transition, and says little about the transition itself.", "The remaining notes are on the crystal's structure and ground state.", "The magnetic order is undecided, since the lowest states are too close to rank with confidence.", "The ground state's Fermi level lies about 0.2 eV below a gap of about 1.1 eV, with 1 hole between them for every 22 atoms."]}, "run_times": {"this_property": ["r²SCAN single point (22 atoms, 3×3×3 k-mesh, spin-polarised, light settings): 16 s on 4 vCPUs (Intel Xeon).", "r²SCAN single point with exchange couplings (22 atoms, 6×6×6 k-mesh, spin-polarised): 31 min on 16 vCPUs (Intel Xeon).", "UppASD, classical Heisenberg Monte Carlo temperature scan with the model's ground state (7 spins and 469 couplings per cell, supercells of some thousands of spins): 17 s on 16 vCPUs (AMD EPYC).", "Together these used 8.4 vCPU-hours."]}}